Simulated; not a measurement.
{"title": "Ordered monolayers of R–PO(OH)₂ (R = phenyl) on bare α-Al₂O₃(0001)", "method": "Plane-wave PAW DFT in VASP 6.6.1, at 0 K with no vibrations. rev-vdW-DF2 relaxed the structures, and r²SCAN+rVV10, optB88-vdW and BEEF-vdW are single points on those. The three vdW-DFs use VASP's recommended PAW datasets at 500 eV, and r²SCAN+rVV10 harder ones at 600 eV. The single points have real-space projectors, a dipole correction and on a metal a finer mesh of k-points than the relaxations. Smearing is Gaussian, of 0.15 eV on a metal and otherwise 0.03, and energies are extrapolated to none. At each density, rigid molecules with extended chains were packed from random starts, the learned potential PET-MAD-S with D3 relaxed and varied the best of those, and DFT relaxed the lowest few. The free molecule is the lowest of up to four conformers, with its chain extended. A second search on the potential began from the lowest arrangements of the heads and their protons that it had found with ethyl tails.", "known_errors": "This kind of calculation missed our marks against measured monolayers, each of which was compared at its measured density, or else at the one with the lowest energy per molecule. For 33 layers the change of work function was off by 0.5 to 0.6 eV (69 to 87%, by the functional), mostly too negative, which is about as poor as guessing one value. Only 8 of those were measured from a clean face, and there rev-vdW-DF2 was off by 0.4 eV (56%). The tilts of 22 were off by 23° (109%), mostly too large. The thicknesses of 13 were off by 18%, and the densities of 18 by 19%, both mostly too small. The energies are unchecked. A second, harder search of 55 random layers found a packing over 0.1 eV lower for 3 of them, by up to 0.3 eV (16%). It moved their changes of work function, which depend strongly on the packing, by about 0.14 eV (12%) on average, and by up to 1.6 eV. Finer k-points moved 16 layers' energies by at most 0.02 eV (0.3% on average). The layer is a perfect crystal with at most three molecules in its cell, on a flat face. So small a cell can space the heads unevenly, which overstates a layer's crowding. A real layer has disordered chains, domains and pinholes, and may rebuild the face, as thiolates do on Cu, Ag and Au by binding adatoms. The search started from the stated form of the head, with acidic protons free to move, so another form may be lower. No barrier to forming the layer, or to its falling apart, was calculated. The energies leave out the entropy that a gas loses on binding, and any solvent, so they don't by themselves say which density forms. ", "face": {"name": "bare α-Al₂O₃(0001)", "made": "The slab was cut from the bulk crystal, with 4 Al–O₃–Al layers, of which the lowest is held. Its back is bare and relaxed. It keeps the lattice constants of r²SCAN+rVV10, and was relaxed again in each layer's own cell."}, "molecule": {"formula": "C₆H₇O₃P", "smiles": "OP(=O)(O)c1ccccc1", "R": "phenyl"}, "equation": "R–PO(OH)₂ → RPO₃H* + H*", "notation": "* marks what is on the face, and a negative energy is downhill from the clean face and the gas. The H* is on one of the face's anions. A tilt is from the face's normal, and the thickness runs from the clean face's highest atom to each molecule's highest, both other than H, and is averaged over the cell's molecules. The change of work function is that of the vacuum level over the face, against that under the slab. It leaves out band bending.", "layers": [{"molecules_per_nm²": 5.11, "area_per_molecule_Å²": 19.6, "molecules_in_the_cell": 2, "k_points": "2×4", "energy_of_the_equation_per_molecule_eV": {"rev-vdW-DF2": -3.72, "r²SCAN+rVV10": -4.04, "optB88-vdW": -4.03, "BEEF-vdW": -2.88}, "energy_per_area_in_rev-vdW-DF2_eV_per_nm²": -19.0, "change_of_work_function_eV": {"rev-vdW-DF2": -0.6, "r²SCAN+rVV10": -0.48, "optB88-vdW": -0.59, "BEEF-vdW": -0.46}, "tilt_of_each_tail_degrees": [5, 4], "thickness_Å": 7.1, "each_molecule's_bonds_to_the_face_Å": ["O–Al 1.88, O–Al 1.89, O–Al 1.91", "O–Al 1.88, O–Al 1.89, O–Al 1.91"], "packings_relaxed_with_the_potential": 479, "DFT's_other_packings_above_it_eV_per_molecule": [0.05, 0.07], "notes_on_the_results": {"doubts": ["Protons moved as it relaxed. In each cell the molecules have given 4 to the face, where by the equation they give 2. The values are of the relaxed structure.", "One of the face's Al has moved by 1.0 Å under the layer, and the values include that change of the face."]}}, {"molecules_per_nm²": 3.41, "area_per_molecule_Å²": 29.3, "molecules_in_the_cell": 2, "k_points": "2×4", "energy_of_the_equation_per_molecule_eV": {"rev-vdW-DF2": -3.95, "r²SCAN+rVV10": -4.15, "optB88-vdW": -4.23, "BEEF-vdW": -3.62}, "energy_per_area_in_rev-vdW-DF2_eV_per_nm²": -13.5, "change_of_work_function_eV": {"rev-vdW-DF2": -0.7, "r²SCAN+rVV10": -0.62, "optB88-vdW": -0.7, "BEEF-vdW": -0.59}, "tilt_of_each_tail_degrees": [29, 7], "thickness_Å": 7.2, "each_molecule's_bonds_to_the_face_Å": ["O–Al 1.79", "O–Al 1.78, O–Al 1.79, O–Al 1.83"], "packings_relaxed_with_the_potential": 480, "DFT's_other_packings_above_it_eV_per_molecule": [0.06, 0.08, 0.13, 0.21], "notes_on_the_results": {"doubts": ["Protons moved as it relaxed. In each cell the molecules have given 3 to the face, where by the equation they give 2. The values are of the relaxed structure.", "One of the face's Al has moved by 2.1 Å under the layer, and the values include that change of the face."]}}, {"molecules_per_nm²": 2.56, "area_per_molecule_Å²": 39.1, "molecules_in_the_cell": 1, "k_points": "2×4", "energy_of_the_equation_per_molecule_eV": {"rev-vdW-DF2": -4.62, "r²SCAN+rVV10": -4.93, "optB88-vdW": -4.88, "BEEF-vdW": -4.26}, "energy_per_area_in_rev-vdW-DF2_eV_per_nm²": -11.8, "change_of_work_function_eV": {"rev-vdW-DF2": -0.55, "r²SCAN+rVV10": -0.47, "optB88-vdW": -0.55, "BEEF-vdW": -0.46}, "tilt_of_each_tail_degrees": [6], "thickness_Å": 7.3, "each_molecule's_bonds_to_the_face_Å": ["O–Al 1.79, O–Al 1.81, O–Al 1.85"], "packings_relaxed_with_the_potential": 239, "DFT's_other_packings_above_it_eV_per_molecule": [0.0], "notes_on_the_results": {"doubts": ["Protons moved as it relaxed. In each cell the molecules have given 2 to the face, where by the equation they give 1. The values are of the relaxed structure.", "One of the face's Al has moved by 2.0 Å under the layer, and the values include that change of the face."]}}], "between_the_densities": {"molecules_per_nm²_with_the_lowest_energy_per_molecule": {"rev-vdW-DF2": 2.56, "r²SCAN+rVV10": 2.56, "optB88-vdW": 2.56, "BEEF-vdW": 2.56}, "one_density_is_within_0.05_eV_of_the_lowest_in_every_method": true, "energy_of_each_added_molecule_eV": {"from 2.56 to 3.41 per nm²": {"rev-vdW-DF2": -1.9, "r²SCAN+rVV10": -1.8, "optB88-vdW": -2.3, "BEEF-vdW": -1.7}, "from 3.41 to 5.11 per nm²": {"rev-vdW-DF2": -3.3, "r²SCAN+rVV10": -3.8, "optB88-vdW": -3.6, "BEEF-vdW": -1.4}}, "note": "An added molecule's energy is a small difference between two layers, which magnifies their errors several times."}, "structure_of_one_layer": {"molecules_per_nm²": 5.11, "cell_Å": [[2.695, 7.779, 0.0], [-4.491, 1.556, 0.0], [0.0, 0.0, 36.0]], "atoms_Å": ["Al -4.49 1.56 1.00 held", "O -1.57 0.59 1.14 held", "O -0.62 3.01 1.14 held", "O -3.19 2.62 1.14 held", "Al -3.59 4.15 2.00 held", "Al -1.80 2.07 2.30", "O 0.62 4.04 3.30", "O -0.21 1.62 3.29", "O -2.19 3.66 3.31", "Al 0.00 0.00 4.17", "Al 0.91 2.59 4.65", "O -0.61 3.21 5.51", "O -3.40 2.49 5.51", "O 1.31 8.28 5.50", "Al -1.81 2.10 6.43", "Al -0.03 -0.07 6.77", "O -2.10 3.52 7.60", "O -2.91 1.04 7.70", "O -0.33 1.53 7.73", "Al 1.08 2.47 8.78", "Al -0.90 4.67 1.00 held", "O -2.47 5.26 1.14 held", "O -1.52 7.68 1.14 held", "O 0.40 5.74 1.14 held", "Al 0.00 7.26 2.00 held", "Al -2.69 6.74 2.30", "O -0.28 8.71 3.30", "O -1.11 6.29 3.29", "O 1.40 6.78 3.31", "Al -0.89 4.67 4.17", "Al 0.01 7.25 4.65", "O -1.51 7.87 5.51", "O 0.19 5.60 5.51", "O -2.29 5.17 5.50", "Al 1.78 5.21 6.43", "Al -0.93 4.60 6.77", "O 1.49 6.64 7.60", "O 0.69 4.15 7.70", "O -1.23 6.20 7.73", "Al 0.18 7.14 8.78", "O 0.28 5.56 9.83", "P -0.74 4.51 10.37", "O -0.27 3.11 9.96", "O -2.14 4.91 9.85", "C -0.77 4.62 12.16", "C -1.43 5.70 12.77", "C -1.44 5.81 14.16", "C -0.79 4.85 14.94", "C -0.14 3.78 14.34", "C -0.12 3.66 12.94", "H -3.81 6.33 8.50", "H -1.95 6.44 12.15", "H -1.95 6.65 14.63", "H -0.80 4.94 16.03", "H 0.38 3.03 14.94", "H 0.39 2.83 12.46", "O 3.88 8.67 9.82", "P 2.86 7.64 10.37", "O 3.31 6.23 9.96", "O 1.44 8.01 9.86", "C 2.83 7.76 12.15", "C 1.67 7.41 12.87", "C 1.67 7.49 14.26", "C 2.80 7.93 14.94", "C 3.95 8.28 14.23", "C 3.97 8.19 12.84", "H 1.84 9.05 8.54", "H 0.78 7.09 12.33", "H 0.76 7.23 14.81", "H 2.79 8.01 16.03", "H 4.85 8.63 14.76", "H 4.87 8.46 12.28", "H -2.91 1.66 8.50", "H -1.75 5.93 8.55"]}, "run_times": ["rev-vdW-DF2 relaxation of a molecule in VASP, with the learned potential PET-MAD-S choosing the steps, 2 runs (17 atoms): 363 to 450 s each on 32 vCPUs (AMD EPYC, Intel Xeon).", "single points of a molecule in VASP, in rev-vdW-DF2, optB88-vdW, BEEF-vdW (17 atoms): 207 s on 32 vCPUs (Intel Xeon).", "single points of a molecule in VASP, in r²SCAN+rVV10 (17 atoms): 248 s on 32 vCPUs (AMD EPYC).", "search over packings with the learned potential PET-MAD-S and D3, 54 runs (66 to 94 atoms): 467 to 1,554 s each on 32 vCPUs (AMD EPYC, Intel Xeon).", "rev-vdW-DF2 relaxation in VASP, with the learned potential PET-MAD-S choosing the steps, 12 runs (57 to 94 atoms): 441 to 3,804 s each on 32 vCPUs (AMD EPYC, Intel Xeon).", "rev-vdW-DF2 relaxation in VASP, with the learned potential PET-MAD-S choosing the steps, 3 runs (40 atoms): 497 to 1,914 s each on 16 vCPUs (AMD EPYC, Intel Xeon).", "single points in VASP, in rev-vdW-DF2, optB88-vdW, BEEF-vdW, 4 runs (57 to 94 atoms): 549 to 1,159 s each on 32 vCPUs (AMD EPYC).", "single points in VASP, in r²SCAN+rVV10, 5 runs (40 to 94 atoms): 595 to 1,426 s each on 32 vCPUs (AMD EPYC, Intel Xeon).", "single points in VASP, in rev-vdW-DF2, with spin, 3 runs (57 to 94 atoms): 337 to 933 s each on 32 vCPUs (AMD EPYC).", "single points in VASP, in rev-vdW-DF2, optB88-vdW, BEEF-vdW (40 atoms): 741 s on 16 vCPUs (AMD EPYC).", "search over packings with the learned potential PET-MAD-S and D3, 27 runs (53 to 57 atoms): 183 to 515 s each on 16 vCPUs (AMD EPYC, Intel Xeon)."]}